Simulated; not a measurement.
{"formula": "Li3GaH6", "space_group": "P2_1/c", "property": "effective masses", "method": {"name": "r²SCAN without spin–orbit coupling or phonons, as the bare bands' conductivity masses, averaged over each edge's carriers at 300 K", "program": "The DFT code and BoltzTraP2 26.3.1", "known_error": "In our tests against HSE06 with spin–orbit coupling, r²SCAN's mean masses were 8% off for the electrons of 12 semiconductors and 13% off for the holes of nine, which were mostly too light."}, "notes": ["A carrier's mass is the harmonic mean over directions.", "The distance to the next band is the least at one k-point, among the states within 0.1 eV of the edge.", "The remaining notes are on the crystal's structure and ground state.", "The gap in r²SCAN is typically 20 to 30% too narrow, by our tests."], "structure": {"cell": {"a": 4.703, "b": 5, "c": 8.52, "beta": 124.35}, "sites": [["Li", "2a", 0, 0, 0], ["Li", "4e", 0.24, 0.0614, 0.7254], ["Ga", "2d", 0.5, 0, 0.5], ["H", "4e", 0.1427, 0.0728, 0.2687], ["H", "4e", 0.2342, 0.6751, 0.0428], ["H", "4e", 0.4175, 0.2079, 0.0882]], "relaxed_in": "r²SCAN", "starting_structure": "a guess, made by putting other elements into a known structure and scaling its cell"}, "values": {"electron_mass_mₑ": 0.57, "electron_masses_by_direction_mₑ": {"along b": 0.53, "at 9° from the normal to the ab plane": 0.54, "at 9° from a": 0.66}, "electron_density_of_states_mass_mₑ": 0.55, "effective_density_of_conduction_states_at_300_K_per_cm3": 1e+19, "conduction_bottom_at": "Γ", "distance_to_the_next_conduction_band_eV": 1.43, "hole_mass_mₑ": 2.1, "hole_masses_by_direction_mₑ": {"at 11° from c": 1.2, "along b": 2.6, "at 11° from the normal to the bc plane": 4.5}, "hole_density_of_states_mass_mₑ": 4.2, "effective_density_of_valence_states_at_300_K_per_cm3": 2.2e+20, "valence_top_at": "Γ", "distance_to_the_next_valence_band_eV": 0.48}, "ground_state": {"method": "r²SCAN", "program": "dft", "energy_above_hull_meV_per_atom": 85, "magnetic_order": "none"}, "notes_on_the_results": {"notes": ["The remaining notes are on the crystal's structure and ground state.", "Another structure of this formula, one built by analogy with a form of Li₃AlH₆, in space group R-3, lies 8 meV per atom below the crystal."]}, "run_times": {"this_property": ["r²SCAN single point with band energies, 5 runs (20 atoms, 60 k-points): from 6 s (bands at 96 k-points) to 10 s (bands at 320 k-points) on 16 vCPUs (Intel Xeon), summing to 39 s.", "r²SCAN single point with band energies (20 atoms, 60 k-points, bands at 1 k-point): 10 s on 4 vCPUs (Intel Xeon).", "BoltzTraP2, band interpolation and Boltzmann transport (20 atoms, 4 bands, 600 irreducible k-points): 10 s on 4 vCPUs (AMD EPYC).", "Together these used 12 vCPU-minutes."]}}